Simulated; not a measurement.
{"material": "Cmc2₁ SrBi₂Ta₂O₉(110) on P6₃mc BeO(10-10)", "family": "junctions of semiconductors and insulators", "design": {"substrate": "BeO", "film": "SrBi2Ta2O9", "fit": 1}, "method": "One abrupt interface between two stoichiometric slabs in vacuum, at 0 K, with the film strained to the substrate. Indices are on the axes of each space group's standard setting. Each crystal was relaxed beforehand in r²SCAN+rVV10 in VASP. The learned potential PET-MAD ranked its faces and endings, and with D3 chose the arrangement, and but for magnetic metals and some other magnets set the film's thinning and inner displacements and each slab's far face, which DFT holds as they are. r²SCAN+rVV10 in our DFT code (PAW, 480 eV, dipole correction) relaxed up to 6 Å on each side of the interface, and the same atoms of each slab alone, for up to three pairs of endings. The values are those of the pair with the highest work of separation less the cost of its two cuts, which is the potential's less what the bare slabs gain in DFT. Band edges are those of the unstrained bulk crystals in HSE06, plus any spin–orbit shift from r²SCAN in VASP, lined up by the atoms' potentials in each slab's middle, and followed to the interface along any field there.", "check_against_measurements": {"summary": "The valence offsets were compared with published measurements on 103 pairs, whatever face was measured, and the conduction offsets on 40, many of them derived from measured gaps. They were 0.91 and 0.93 eV off (root mean square). Half of the valence offsets were within 0.38 eV, but 19 missed by over 1 eV, and the worst by 3.9 eV. Sorted afterwards, those with a face that is said to be made neutral by a partly filled plane, or with a warning of a field, did no better than predicting no change, and those with a gap of over 6 eV were about 1.2 eV off. The work and the dipole are unchecked. About a fifth of the library was added after this comparison: most of its magnets, ordered alloys and semimetals, every crystal of over 24 atoms, and those with Pr, Nd or a noble gas.", "properties": {"valence offset": {"bar": "missed, with a mean error in a change of 0.92 eV, against a bar of 0.35 and 1.76 for predicting no change", "least_change_taken_as_resolved": "0.95 eV"}, "conduction offset": {"bar": "missed, with a mean error in a change of 0.70 eV, against a bar of 0.35 and 1.42 for predicting no change", "least_change_taken_as_resolved": "0.95 eV"}}}, "known_limit": "Our DFT code often warns that a k-mesh, which is shifted off Γ, lacks the crystal's symmetry. For 107 bulk crystals with that warning, the HSE06 gaps were within 0.1 eV of VASP's. Its effect on the slabs is untested.", "warnings": ["Only those faces of SrBi₂Ta₂O₉ that have small cells were tried, so it may have one of lower energy.", "Nothing tests how far the two crystals would react in time, or whether this interface could be grown. Other faces, endings or oxygen contents can give very different values."], "caution": "Some of these results are doubtful; see the notes after them.", "substrate": {"formula": "BeO", "space_group": "P6_3mc", "lattice_lengths_A": [2.689, 2.689, 4.366], "face": "(10-10)", "cells_in_the_ending": 1, "outer_planes_before_relaxing": "BeO, BeO at 0.8 Å, BeO at 2.3 Å", "on_the_relaxed_bare_face": "each element's outermost atom lies at a depth of 0.0 Å for O and 0.2 Å for Be", "hse06_gap_eV": 9.59, "r2scan_rvv10_gap_without_spin_orbit_coupling_eV": 8.51, "spin_orbit_coupling_included": false, "bare_ionisation_energy_eV": 8.47, "bare_electron_affinity_eV": -1.12}, "film": {"formula": "SrBi2Ta2O9", "space_group": "Cmc2_1", "lattice_lengths_A": [24.755, 5.533, 5.518], "face": "(110)", "cells_in_the_ending": 1, "outer_planes_before_relaxing": "O, BiO at 0.8 Å, TaO₂ at 1.3 Å, SrO₂ at 1.7 Å (the cut goes through a plane of BiO₂, and leaves it partly filled, with O)", "on_the_relaxed_bare_face": "each element's outermost atom lies at a depth of 0.0 Å for O, 0.7 Å for Bi, 1.0 Å for Sr and 1.0 Å for Ta", "note": "The lattice lengths are the unstrained crystal's, and the bare levels the strained film's.", "hse06_gap_eV": 3.74, "r2scan_rvv10_gap_without_spin_orbit_coupling_eV": 2.9, "spin_orbit_coupling_included": true, "bare_ionisation_energy_eV": 7.03, "bare_electron_affinity_eV": 3.3}, "fit": "1 cell of SrBi₂Ta₂O₉(110) on 6 of BeO(10-10), with [001] along [1-210], in 70.4 Å² and 280 atoms; the film is strained by +3.3% and −2.5% in the plane and −0.1% along its normal", "values": {"valence_offset_eV": 0.83, "conduction_offset_eV": -5.02, "work_of_separation_J_per_m2": 0.96, "shortest_distance_across_A": 1.58, "interface_dipole_eV": -0.61, "alignment": "straddling (type I), with the lower conduction edge in SrBi₂Ta₂O₉ and the higher valence edge in SrBi₂Ta₂O₉"}, "standard_errors": {}, "definitions": {"valence_offset_eV": "The film's valence edge less the substrate's.", "conduction_offset_eV": "The film's conduction edge less the substrate's.", "work_of_separation_J_per_m2": "The energy to part the interface into two relaxed slabs, with the film still strained.", "shortest_distance_across_A": "The shortest distance between an atom of the substrate and one of the film.", "interface_dipole_eV": "How far joining raises the film's levels against the substrate's, from where a common vacuum level puts them."}, "search": ["the learned potential PET-MAD, with D3's dispersion, relaxed 48 placings of 3 pairs of endings, and has a work of separation of 1.04 J/m² for this one", "BeO ends, before relaxing and in one cell of its face, in BeO, BeO at 0.8 Å, BeO at 2.3 Å", "SrBi₂Ta₂O₉ ends, before relaxing and in one cell of its face, in O, BiO at 0.8 Å, TaO₂ at 1.3 Å, SrO₂ at 1.7 Å (the cut goes through a plane of BiO₂, and leaves it partly filled, with O)"], "other_endings": ["in the same DFT with SrBi₂Ta₂O₉ ending in O, BiO at 1.0 Å, TaO₂ at 1.5 Å, SrO₂ at 1.9 Å (the cut goes through a plane of BiO₃, and leaves it partly filled, with O), which ranks 0.06 J/m² behind: valence offset +0.70 eV, conduction offset −5.16 eV, dipole −0.49 eV and work of separation 0.92 J/m², with a bare ionisation energy of 7.28 eV for SrBi₂Ta₂O₉ and O–Be nearest across (its joined cell's furthest atom, of O, moved 0.85 Å)", "in the same DFT with SrBi₂Ta₂O₉ ending in BiO, O at 0.4 Å, O at 0.7 Å, Ta at 1.2 Å (the cut goes through a plane of BiO₃, and leaves it partly filled, with BiO), which ranks 0.10 J/m² behind: valence offset +0.90 eV, conduction offset −4.96 eV, dipole −0.85 eV and work of separation 0.84 J/m², with a bare ionisation energy of 6.72 eV for SrBi₂Ta₂O₉ and O–Be nearest across (its joined cell's furthest atom, of O, moved 1.59 Å; less sure, for a rearranged joined cell and a rearranged bare slab)"], "bonding": "shortest distance across 1.58 Å (O–Be, the film's atom first); contacts within 1.17 times their covalent radii and 0.7 Å of both atoms' shortest: O–Be 2.8 per nm² at 1.58–1.66 Å, Sr–O 2.8 per nm² at 2.59–2.63 Å, Sr–Be 1.4 per nm² at 2.96 Å", "structure": {"cell_A": [[5.377, 0.0, 0.0], [0.0, 13.099, 0.0], [0.0, 0.0, 51.2]], "symbols": "Be O Be O Be O Be O Be O Be O Be O Be O Be O Be O Be O Be O Be O Be O Be O Be O Be O Be O Be O Be O Be O Be O Be O Be O Be O Be O Be O Be O Be O Be O Be O Be O Be O Be O Be O Be O Be O Be O Be O Be O Be O Be O Be O Be O Be O Be O Be O Be O Be O Be O Be O Be O Be O Be O Be O Be O Be O Be O Be O Be O Be O Be O Be O Be O Be O Be O Be O Be O Be O Be O Be O Be O Be O Be O Be O Be O Be O Be O Be O Be O Be O Be O Be O Be O O Bi O O Ta O O Sr O Ta O O O Bi Bi O O O Ta O Sr O O Ta O O Bi O O Bi O O Ta O O Sr O Ta O O O Bi Bi O O O Ta O Sr O O Ta O O Bi O O Bi O O Ta O O Sr O Ta O O O Bi Bi O O O Ta O Sr O O Ta O O Bi O O Bi O O Ta O O Sr O Ta O O O Bi Bi O O O Ta O Sr O O Ta O O Bi O", "substrate_atoms": 168, "positions_from_the_learned_potential_A": [[2.69, 4.23, 6.84], [2.69, 2.74, 6.61], [1.34, 2.2, 7.25], [1.34, 0.54, 7.31], [1.34, 4.35, 8.94], [1.34, 2.72, 8.91], [2.69, 2.19, 9.66], [2.69, 0.54, 9.66], [2.69, 4.37, 11.22], [2.69, 2.72, 11.22], [1.34, 2.18, 11.99], [1.34, 0.53, 11.99], [1.34, 4.37, 13.55], [1.34, 2.72, 13.55], [2.69, 2.18, 14.32], [2.69, 0.53, 14.32], [2.69, 4.37, 15.88], [2.69, 2.72, 15.88], [1.34, 2.18, 16.65], [1.34, 0.53, 16.65], [1.35, 4.36, 18.2], [1.34, 2.71, 18.22], [5.35, 2.16, 18.98], [5.38, 0.54, 18.98], [2.71, 4.34, 20.62], [2.67, 2.71, 20.58], [1.34, 2.01, 20.98], [1.34, 0.55, 21.3], [2.69, 8.59, 6.84], [2.69, 7.11, 6.61], [1.34, 6.56, 7.25], [1.34, 4.9, 7.31], [1.34, 8.72, 8.94], [1.34, 7.09, 8.91], [2.69, 6.56, 9.66], [2.69, 4.9, 9.66], [2.69, 8.73, 11.22], [2.69, 7.08, 11.22], [1.34, 6.55, 11.99], [1.34, 4.9, 11.99], [1.34, 8.73, 13.55], [1.34, 7.08, 13.55], [2.69, 6.55, 14.32], [2.69, 4.9, 14.32], [2.69, 8.73, 15.88], [2.69, 7.08, 15.88], [1.34, 6.55, 16.65], [1.34, 4.9, 16.65], [1.35, 8.73, 18.2], [1.35, 7.08, 18.2], [5.37, 6.54, 18.92], [0.01, 4.9, 18.95], [2.7, 8.74, 20.61], [2.7, 7.09, 20.55], [1.34, 6.42, 20.91], [1.33, 4.95, 21.3], [2.69, 12.96, 6.84], [2.69, 11.48, 6.61], [1.34, 10.93, 7.25], [1.34, 9.27, 7.31], [1.34, 13.08, 8.94], [1.34, 11.45, 8.91], [2.69, 10.93, 9.66], [2.69, 9.27, 9.66], [2.69, 13.1, 11.22], [2.69, 11.45, 11.22], [1.34, 10.92, 11.99], [1.34, 9.27, 11.99], [1.34, 13.1, 13.55], [1.34, 11.45, 13.55], [2.69, 10.92, 14.32], [2.69, 9.27, 14.32], [2.69, 13.1, 15.88], [2.69, 11.45, 15.88], [1.34, 10.92, 16.65], [1.34, 9.27, 16.65], [1.35, 0.02, 18.22], [1.34, 11.45, 18.2], [5.38, 10.92, 18.92], [0.0, 9.28, 18.94], [2.7, 0.03, 20.63], [2.68, 11.46, 20.53], [1.35, 10.83, 21.01], [1.31, 9.32, 21.25], [5.38, 4.23, 6.84], [5.38, 2.74, 6.61], [4.03, 2.2, 7.25], [4.03, 0.54, 7.31], [4.03, 4.35, 8.94], [4.03, 2.72, 8.91], [5.38, 2.19, 9.66], [5.38, 0.54, 9.66], [5.38, 4.37, 11.22], [5.38, 2.72, 11.22], [4.03, 2.18, 11.99], [4.03, 0.53, 11.99], [4.03, 4.37, 13.55], [4.03, 2.72, 13.55], [5.38, 2.18, 14.32], [5.38, 0.53, 14.32], [5.38, 4.37, 15.88], [5.38, 2.72, 15.88], [4.03, 2.18, 16.65], [4.03, 0.53, 16.65], [4.03, 4.37, 18.21], [4.03, 2.72, 18.21], [2.71, 2.17, 18.98], [2.69, 0.54, 18.98], [5.36, 4.34, 20.51], [5.37, 2.71, 20.61], [3.98, 2.06, 21.45], [4.03, 0.51, 21.28], [5.38, 8.59, 6.84], [5.38, 7.11, 6.61], [4.03, 6.56, 7.25], [4.03, 4.9, 7.31], [4.03, 8.72, 8.94], [4.03, 7.09, 8.91], [5.38, 6.56, 9.66], [5.38, 4.9, 9.66], [5.38, 8.73, 11.22], [5.38, 7.08, 11.22], [4.03, 6.55, 11.99], [4.03, 4.9, 11.99], [4.03, 8.73, 13.55], [4.03, 7.08, 13.55], [5.38, 6.55, 14.32], [5.38, 4.9, 14.32], [5.38, 8.73, 15.88], [5.38, 7.08, 15.88], [4.03, 6.55, 16.65], [4.03, 4.9, 16.65], [4.02, 8.74, 18.2], [4.03, 7.09, 18.19], [2.71, 6.53, 18.94], [2.68, 4.9, 18.98], [5.36, 8.74, 20.5], [0.01, 7.1, 20.48], [4.08, 6.45, 21.26], [4.07, 4.88, 21.2], [5.38, 12.96, 6.84], [5.38, 11.48, 6.61], [4.03, 10.93, 7.25], [4.03, 9.27, 7.31], [4.03, 13.08, 8.94], [4.03, 11.45, 8.91], [5.38, 10.93, 9.66], [5.38, 9.27, 9.66], [5.38, 13.1, 11.22], [5.38, 11.45, 11.22], [4.03, 10.92, 11.99], [4.03, 9.27, 11.99], [4.03, 13.1, 13.55], [4.03, 11.45, 13.55], [5.38, 10.92, 14.32], [5.38, 9.27, 14.32], [5.38, 13.1, 15.88], [5.38, 11.45, 15.88], [4.03, 10.92, 16.65], [4.03, 9.27, 16.65], [4.03, 0.02, 18.22], [4.03, 11.45, 18.2], [2.69, 10.91, 18.92], [2.68, 9.27, 18.98], [5.36, 0.03, 20.63], [0.0, 11.46, 20.55], [4.02, 10.83, 21.02], [4.05, 9.32, 21.23], [1.69, 7.25, 44.59], [2.44, 4.04, 43.63], [1.75, 11.27, 43.57], [0.29, 5.08, 43.41], [0.38, 6.98, 43.35], [5.37, 9.1, 43.38], [3.84, 2.49, 42.89], [2.87, 9.05, 43.34], [1.25, 2.45, 42.91], [0.36, 10.92, 42.45], [4.04, 7.04, 42.22], [1.42, 7.17, 41.85], [5.36, 12.66, 41.79], [2.59, 0.92, 41.92], [5.24, 3.31, 41.48], [2.65, 4.66, 41.63], [4.03, 10.26, 41.41], [1.37, 10.22, 41.06], [2.94, 6.37, 40.75], [3.99, 1.74, 40.33], [0.11, 8.32, 40.18], [1.31, 1.76, 40.29], [2.93, 8.2, 39.97], [2.94, 10.46, 39.84], [2.94, 12.3, 39.73], [4.4, 5.88, 39.6], [5.25, 0.2, 39.49], [1.69, 5.88, 39.28], [4.42, 10.11, 38.62], [2.61, 2.64, 38.48], [1.74, 10.05, 38.31], [0.25, 3.65, 38.09], [0.2, 5.52, 38.03], [0.24, 7.73, 37.82], [4.06, 1.13, 37.65], [2.84, 7.66, 37.6], [1.38, 1.1, 37.52], [0.2, 9.74, 37.12], [4.16, 5.69, 36.72], [1.47, 5.63, 36.52], [0.26, 11.47, 36.34], [2.59, 12.6, 36.37], [5.29, 2.08, 36.11], [2.95, 3.22, 36.14], [4.16, 9.05, 35.96], [1.47, 9.0, 35.75], [2.89, 4.95, 35.36], [4.07, 0.48, 34.96], [0.15, 7.03, 34.88], [1.37, 0.45, 34.83], [2.93, 6.96, 34.65], [2.89, 9.16, 34.44], [2.94, 11.04, 34.39], [4.43, 4.64, 34.16], [5.29, 12.04, 34.0], [1.73, 4.58, 33.85], [4.42, 8.86, 33.23], [2.61, 1.4, 33.08], [1.74, 8.8, 32.91], [0.25, 2.4, 32.7], [0.2, 4.28, 32.64], [0.24, 6.48, 32.43], [4.06, 12.98, 32.25], [2.84, 6.41, 32.2], [1.38, 12.95, 32.12], [0.2, 8.49, 31.72], [4.16, 4.44, 31.33], [1.47, 4.39, 31.12], [0.26, 10.22, 30.94], [2.59, 11.35, 30.97], [5.29, 0.84, 30.71], [2.95, 1.97, 30.74], [4.16, 7.81, 30.56], [1.47, 7.75, 30.35], [2.89, 3.7, 29.96], [4.07, 12.34, 29.56], [0.15, 5.78, 29.48], [1.37, 12.3, 29.43], [2.93, 5.72, 29.26], [2.89, 7.91, 29.04], [2.94, 9.79, 28.99], [4.43, 3.39, 28.77], [5.29, 10.79, 28.6], [1.73, 3.33, 28.46], [4.51, 7.63, 28.0], [2.6, 0.12, 27.6], [1.8, 7.46, 27.48], [0.3, 1.2, 27.39], [0.23, 3.01, 27.23], [0.18, 5.22, 27.06], [4.07, 11.76, 26.8], [2.81, 5.08, 26.91], [1.36, 11.72, 26.7], [0.21, 7.21, 26.43], [4.01, 3.09, 26.02], [1.2, 3.13, 25.48], [0.18, 8.98, 25.76], [2.71, 10.19, 25.56], [5.37, 12.48, 25.04], [2.71, 0.79, 25.22], [3.76, 6.9, 25.61], [0.94, 6.47, 24.76], [2.88, 2.54, 24.67], [4.11, 10.98, 24.14], [5.33, 4.55, 23.44], [1.32, 11.02, 24.08], [2.82, 4.72, 24.15], [2.82, 6.69, 24.06], [2.33, 8.52, 23.81], [3.85, 2.46, 23.06], [0.17, 9.24, 23.51], [4.2, 6.78, 22.81]], "relaxed_positions_A": [[2.69, 4.23, 6.84], [2.69, 2.74, 6.61], [1.34, 2.2, 7.25], [1.34, 0.54, 7.31], [1.34, 4.35, 8.94], [1.34, 2.72, 8.91], [2.69, 2.19, 9.66], [2.69, 0.54, 9.66], [2.69, 4.37, 11.22], [2.69, 2.72, 11.22], [1.34, 2.18, 11.99], [1.34, 0.53, 11.99], [1.34, 4.37, 13.55], [1.34, 2.72, 13.55], [2.69, 2.18, 14.32], [2.69, 0.53, 14.32], [2.69, 4.37, 15.88], [2.69, 2.72, 15.88], [1.34, 2.18, 16.65], [1.34, 0.53, 16.65], [1.35, 4.36, 18.21], [1.34, 2.71, 18.23], [5.35, 2.17, 18.99], [5.38, 0.54, 18.98], [2.71, 4.34, 20.63], [2.67, 2.7, 20.59], [1.34, 2.02, 21.02], [1.34, 0.55, 21.29], [2.69, 8.59, 6.84], [2.69, 7.11, 6.61], [1.34, 6.56, 7.25], [1.34, 4.9, 7.31], [1.34, 8.72, 8.94], [1.34, 7.09, 8.91], [2.69, 6.56, 9.66], [2.69, 4.9, 9.66], [2.69, 8.73, 11.22], [2.69, 7.08, 11.22], [1.34, 6.55, 11.99], [1.34, 4.9, 11.99], [1.34, 8.73, 13.55], [1.34, 7.08, 13.55], [2.69, 6.55, 14.32], [2.69, 4.9, 14.32], [2.69, 8.73, 15.88], [2.69, 7.08, 15.88], [1.34, 6.55, 16.65], [1.34, 4.9, 16.65], [1.35, 8.73, 18.2], [1.35, 7.08, 18.2], [5.37, 6.54, 18.93], [0.01, 4.9, 18.96], [2.7, 8.74, 20.63], [2.7, 7.09, 20.57], [1.34, 6.42, 20.94], [1.33, 4.95, 21.33], [2.69, 12.96, 6.84], [2.69, 11.48, 6.61], [1.34, 10.93, 7.25], [1.34, 9.27, 7.31], [1.34, 13.08, 8.94], [1.34, 11.45, 8.91], [2.69, 10.93, 9.66], [2.69, 9.27, 9.66], [2.69, 13.1, 11.22], [2.69, 11.45, 11.22], [1.34, 10.92, 11.99], [1.34, 9.27, 11.99], [1.34, 13.1, 13.55], [1.34, 11.45, 13.55], [2.69, 10.92, 14.32], [2.69, 9.27, 14.32], [2.69, 13.1, 15.88], [2.69, 11.45, 15.88], [1.34, 10.92, 16.65], [1.34, 9.27, 16.65], [1.34, 0.03, 18.22], [1.34, 11.45, 18.21], [5.38, 10.92, 18.93], [0.0, 9.28, 18.95], [2.7, 0.03, 20.64], [2.68, 11.45, 20.54], [1.35, 10.83, 21.04], [1.31, 9.32, 21.26], [5.38, 4.23, 6.84], [5.38, 2.74, 6.61], [4.03, 2.2, 7.25], [4.03, 0.54, 7.31], [4.03, 4.35, 8.94], [4.03, 2.72, 8.91], [5.38, 2.19, 9.66], [5.38, 0.54, 9.66], [5.38, 4.37, 11.22], [5.38, 2.72, 11.22], [4.03, 2.18, 11.99], [4.03, 0.53, 11.99], [4.03, 4.37, 13.55], [4.03, 2.72, 13.55], [5.38, 2.18, 14.32], [5.38, 0.53, 14.32], [5.38, 4.37, 15.88], [5.38, 2.72, 15.88], [4.03, 2.18, 16.65], [4.03, 0.53, 16.65], [4.03, 4.37, 18.22], [4.03, 2.72, 18.22], [2.7, 2.17, 18.99], [2.68, 0.54, 18.98], [5.36, 4.35, 20.53], [5.37, 2.71, 20.62], [3.97, 2.05, 21.48], [4.03, 0.51, 21.28], [5.38, 8.59, 6.84], [5.38, 7.11, 6.61], [4.03, 6.56, 7.25], [4.03, 4.9, 7.31], [4.03, 8.72, 8.94], [4.03, 7.09, 8.91], [5.38, 6.56, 9.66], [5.38, 4.9, 9.66], [5.38, 8.73, 11.22], [5.38, 7.08, 11.22], [4.03, 6.55, 11.99], [4.03, 4.9, 11.99], [4.03, 8.73, 13.55], [4.03, 7.08, 13.55], [5.38, 6.55, 14.32], [5.38, 4.9, 14.32], [5.38, 8.73, 15.88], [5.38, 7.08, 15.88], [4.03, 6.55, 16.65], [4.03, 4.9, 16.65], [4.03, 8.74, 18.2], [4.03, 7.09, 18.2], [2.71, 6.54, 18.96], [2.68, 4.9, 18.98], [5.36, 8.75, 20.52], [0.02, 7.1, 20.49], [4.08, 6.45, 21.29], [4.06, 4.87, 21.22], [5.38, 12.96, 6.84], [5.38, 11.48, 6.61], [4.03, 10.93, 7.25], [4.03, 9.27, 7.31], [4.03, 13.08, 8.94], [4.03, 11.45, 8.91], [5.38, 10.93, 9.66], [5.38, 9.27, 9.66], [5.38, 13.1, 11.22], [5.38, 11.45, 11.22], [4.03, 10.92, 11.99], [4.03, 9.27, 11.99], [4.03, 13.1, 13.55], [4.03, 11.45, 13.55], [5.38, 10.92, 14.32], [5.38, 9.27, 14.32], [5.38, 13.1, 15.88], [5.38, 11.45, 15.88], [4.03, 10.92, 16.65], [4.03, 9.27, 16.65], [4.03, 0.02, 18.22], [4.03, 11.45, 18.21], [2.69, 10.91, 18.93], [2.68, 9.27, 18.98], [5.36, 0.03, 20.64], [-0.0, 11.46, 20.56], [4.02, 10.83, 21.05], [4.05, 9.32, 21.24], [1.7, 7.22, 44.62], [2.45, 4.01, 43.66], [1.77, 11.25, 43.6], [0.3, 5.05, 43.45], [0.4, 6.95, 43.39], [5.39, 9.08, 43.42], [3.86, 2.47, 42.92], [2.89, 9.03, 43.37], [1.26, 2.42, 42.95], [0.38, 10.9, 42.49], [4.05, 7.01, 42.25], [1.44, 7.14, 41.88], [5.37, 12.63, 41.83], [2.61, 0.89, 41.95], [5.26, 3.28, 41.52], [2.67, 4.64, 41.67], [4.04, 10.23, 41.44], [1.39, 10.19, 41.09], [2.96, 6.35, 40.78], [4.01, 1.71, 40.37], [0.13, 8.3, 40.21], [1.32, 1.73, 40.32], [2.95, 8.18, 40.01], [2.96, 10.43, 39.88], [2.96, 12.27, 39.76], [4.42, 5.85, 39.63], [5.27, 0.17, 39.53], [1.7, 5.85, 39.31], [4.44, 10.08, 38.66], [2.62, 2.62, 38.52], [1.76, 10.02, 38.34], [0.27, 3.62, 38.13], [0.22, 5.5, 38.07], [0.26, 7.7, 37.86], [4.08, 1.1, 37.68], [2.86, 7.63, 37.63], [1.4, 1.07, 37.55], [0.22, 9.71, 37.16], [4.18, 5.66, 36.76], [1.49, 5.61, 36.55], [0.28, 11.44, 36.37], [2.61, 12.57, 36.41], [5.3, 2.06, 36.14], [2.96, 3.19, 36.17], [4.18, 9.03, 36.0], [1.49, 8.97, 35.79], [2.91, 4.92, 35.39], [4.08, 0.46, 35.0], [0.17, 7.0, 34.91], [1.39, 0.43, 34.87], [2.95, 6.94, 34.69], [2.91, 9.13, 34.48], [2.96, 11.01, 34.42], [4.44, 4.61, 34.2], [5.31, 12.01, 34.03], [1.75, 4.55, 33.89], [4.44, 8.84, 33.26], [2.62, 1.37, 33.12], [1.76, 8.78, 32.95], [0.27, 2.38, 32.73], [0.22, 4.25, 32.67], [0.26, 6.45, 32.46], [4.08, 12.96, 32.29], [2.86, 6.38, 32.24], [1.4, 12.93, 32.16], [0.22, 8.46, 31.76], [4.18, 4.41, 31.36], [1.49, 4.36, 31.15], [0.28, 10.19, 30.98], [2.61, 11.33, 31.01], [5.3, 0.81, 30.75], [2.96, 1.95, 30.78], [4.18, 7.78, 30.6], [1.49, 7.72, 30.39], [2.91, 3.67, 29.99], [4.08, 12.31, 29.6], [0.17, 5.76, 29.52], [1.39, 12.28, 29.47], [2.95, 5.69, 29.29], [2.91, 7.89, 29.08], [2.96, 9.76, 29.03], [4.44, 3.37, 28.8], [5.31, 10.77, 28.64], [1.75, 3.31, 28.49], [4.53, 7.6, 28.03], [2.63, 0.08, 27.69], [1.82, 7.43, 27.52], [0.33, 1.17, 27.42], [0.23, 2.98, 27.28], [0.19, 5.19, 27.07], [4.1, 11.73, 26.87], [2.84, 5.07, 26.94], [1.4, 11.69, 26.75], [0.22, 7.19, 26.46], [4.0, 3.05, 26.09], [1.19, 3.08, 25.47], [0.23, 8.97, 25.8], [2.72, 10.18, 25.61], [5.39, 12.47, 25.14], [2.75, 0.75, 25.26], [3.77, 6.92, 25.64], [0.97, 6.45, 24.79], [2.89, 2.5, 24.72], [4.14, 10.98, 24.21], [5.35, 4.51, 23.48], [1.35, 11.02, 24.13], [2.87, 4.71, 24.22], [2.84, 6.68, 24.09], [2.33, 8.5, 23.83], [3.82, 2.44, 23.09], [0.19, 9.25, 23.57], [4.23, 6.76, 22.84]], "largest_force_eV_per_A": 0.037}, "notes_on_the_results": {"warnings": ["In the slab of SrBi₂Ta₂O₉, the elements' potentials have shifted from the bulk's by amounts that differ by 0.28 eV, and their mean places its edges.", "SrBi₂Ta₂O₉'s bare levels, and so the dipole, are those of its partly filled plane, and may be far from a real surface's. So may the line-up, where the crystals hardly bond."]}, "run_times": ["structure search with the learned potential PET-MAD and D3 (280 atoms): 795 s on 16 vCPUs (Intel Xeon).", "r²SCAN+rVV10 potentials and edges of a bulk crystal in our DFT code, 2 runs (4 to 28 atoms): 3 to 16 s each on 16 vCPUs (AMD EPYC).", "HSE06 band edges of a bulk crystal in our DFT code (4 atoms): 4 s on 16 vCPUs (AMD EPYC).", "HSE06 band edges of a bulk crystal in our DFT code (28 atoms): 33 s on 60 vCPUs (AMD EPYC).", "r²SCAN+rVV10 relaxation of a slab in our DFT code, 7 runs (112 to 280 atoms): 114 to 2,452 s each on 16 vCPUs (Intel Xeon).", "r²SCAN+rVV10 single point of a slab in our DFT code, 7 runs (112 to 280 atoms): 65 to 620 s each on 16 vCPUs (AMD EPYC, Intel Xeon)."]}